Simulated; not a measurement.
{"material": "P4/nmm ZrS(001) on Ia-3 Dy₂O₃(110)", "family": "metals on semiconductors and insulators", "design": {"substrate": "Dy2O3", "film": "ZrS", "fit": 1}, "method": "One abrupt interface between two stoichiometric slabs in vacuum, at 0 K, with the film strained to the substrate. Indices are on the axes of each space group's standard setting. Each crystal was relaxed beforehand in r²SCAN+rVV10 in VASP. The learned potential PET-MAD ranked its faces and endings, and with D3 chose the arrangement, and but for magnetic metals and some other magnets set the film's thinning and inner displacements and each slab's far face, which DFT holds as they are. r²SCAN+rVV10 in our DFT code (PAW, 480 eV, dipole correction) relaxed up to 6 Å on each side of the interface, and the same atoms of each slab alone, for up to three pairs of endings. The values are those of the pair with the highest work of separation less the cost of its two cuts, which is the potential's less what the bare slabs gain in DFT. Band edges are those of the unstrained bulk crystals in HSE06, plus any spin–orbit shift from r²SCAN in VASP, lined up by the atoms' potentials in each slab's middle, and followed to the interface along any field there.", "check_against_measurements": {"summary": "The barriers were compared with published measurements on 249 pairs, whatever face was measured and with a pair's two barriers related by its measured gap, and were 0.45 eV off for electrons and 0.53 for holes (root mean square), with the largest misses on wide gaps. Their differences between two substrates under one metal beat predicting none, though for electrons only narrowly without the gaps of over 5 eV, but those between two metals on one substrate didn't: they were 0.44 eV off against 0.38, though 70% of those measured at 0.2 eV or more had the right sign. The works were compared with those of 62 pairs, mostly from liquid drops on ceramics or glass and then raised by 28% (the median by which the solid metals' calculated surface energies exceed their liquids' measured surface tensions), and were 0.76 J/m² too high on average, most of all on nitrides, SiC and diamond, and their differences were worse than predicting none (1.04 against 0.54 J/m²). The dipole is unchecked. Where two metals' barriers were calculated to differ by 0.65 eV or more, the measured difference was typically a third of that, so a ranking of metals is the calculation's, and may not hold in real contacts. The 25 electron barriers that were calculated at 0.6 eV or less, with 1.5 eV or more for holes, were 0.5 eV too low on average. About a fifth of the library was added after this comparison: most of its magnets, ordered alloys and semimetals, every crystal of over 24 atoms, and those with Pr, Nd or a noble gas. Eleven electron barriers with those metals, seven of them Cr's, were then 0.77 eV off, or 0.43 without Cr on BN, which was 2.2 eV too low. Three more were stopped unfinished.", "properties": {"electron barrier": {"bar": "missed, with an error in a change of substrate of 0.63 eV, against a bar of 0.40 and 1.31 for predicting no change", "least_change_taken_as_resolved": "0.65 eV"}, "hole barrier": {"bar": "missed, with an error in a change of substrate of 0.80 eV, against a bar of 0.40 and 1.71 for predicting no change", "least_change_taken_as_resolved": "0.8 eV"}}, "failed": {"a barrier's change between two metals on one substrate": "an error of 0.44 eV, against a bar of 0.40 and 0.38 for predicting no change", "work of separation": "an error in a change of 1.04 J/m², against a bar of 0.45 and 0.54 for predicting no change"}}, "known_limit": "Against measurements of liquid metals on crystals with a gap, this method's works of separation did worse than predicting no change. They are those of ideal, clean faces, and can be many times the measured ones, above all on diamond, SiC and nitrides. Where our DFT code holds a lanthanide's 4f shell in the core, it uses pslibrary's PAW files with an added f projector. That projector was set by agreement with VASP, so a repeat in VASP isn't wholly independent.", "warnings": ["The 4f electrons of Dy are held in the core, as for a trivalent atom, by pslibrary's PAW files with an added f projector that was set by agreement with VASP.", "Only those faces of Dy₂O₃ that have small cells were tried, so it may have one of lower energy.", "Nothing tests whether the two crystals would react, or whether this interface could be grown. Other faces, endings or oxygen contents can give very different values."], "caution": "Some of these results are doubtful; see the notes after them.", "substrate": {"formula": "Dy2O3", "space_group": "Ia-3", "lattice_lengths_A": [10.57, 10.57, 10.57], "face": "(110)", "cells_in_the_ending": 1, "outer_planes_before_relaxing": "DyO₃, Dy₃O₂ at 0.4 Å, O at 0.6 Å, Dy₃O₃ at 2.1 Å", "hse06_gap_eV": 5.49, "r2scan_rvv10_gap_without_spin_orbit_coupling_eV": 4.43, "spin_orbit_coupling_included": true, "bare_ionisation_energy_eV": 6.06, "bare_electron_affinity_eV": 0.57}, "film": {"formula": "ZrS", "space_group": "P4/nmm", "lattice_lengths_A": [3.592, 3.592, 5.526], "face": "(001)", "cells_in_the_ending": 1, "outer_planes_before_relaxing": "S, Zr at 0.6 Å, Zr at 2.7 Å", "note": "The lattice lengths are the unstrained crystal's, and the bare levels the strained film's.", "bare_work_function_eV": 3.37}, "fit": "12 cells of ZrS(001) on 2 of Dy₂O₃(110), with [1-10] along [001], in 158.0 Å² and 344 atoms; the film is strained by +4.0% and −1.9% in the plane and −1.0% along its normal", "values": {"electron_barrier_eV": 1.38, "hole_barrier_eV": 4.12, "work_of_separation_J_per_m2": 0.81, "shortest_distance_across_A": 2.09, "interface_dipole_eV": 1.43}, "standard_errors": {"electron_barrier_eV": 0.24, "hole_barrier_eV": 0.24, "interface_dipole_eV": 0.14, "shortest_distance_across_A": 0.01}, "definitions": {"electron_barrier_eV": "The substrate's conduction edge less the Fermi level.", "hole_barrier_eV": "The Fermi level less the substrate's valence edge.", "work_of_separation_J_per_m2": "The energy to part the interface into two relaxed slabs, with the film still strained.", "shortest_distance_across_A": "The shortest distance between an atom of the substrate and one of the film.", "interface_dipole_eV": "How far joining raises the film's levels against the substrate's, from where a common vacuum level puts them.", "standard_errors": "Rough allowances for tied endings, a field in a slab, charge in r²SCAN's bands or a semimetal's gap on the k-mesh. They aren't statistical, and leave out the method's own error."}, "search": ["the learned potential PET-MAD, with D3's dispersion, relaxed 32 placings of 2 pairs of endings, and has a work of separation of 0.69 J/m² for this one", "Dy₂O₃ ends, before relaxing and in one cell of its face, in DyO₃, Dy₃O₂ at 0.4 Å, O at 0.6 Å, Dy₃O₃ at 2.1 Å", "ZrS ends, before relaxing and in one cell of its face, in S, Zr at 0.6 Å, Zr at 2.7 Å", "the potential has no spin, and was given Y in place of Dy"], "other_endings": ["in the same DFT with Dy₂O₃ ending in Dy₃O₃, DyO₃ at 0.4 Å, DyO₃ at 1.9 Å, Dy₃O₂ at 2.2 Å, which ranks 0.00 J/m² behind: electron barrier 1.86 eV, hole barrier 3.63 eV, dipole +1.14 eV and work of separation 0.80 J/m² (its joined cell's furthest atom, of Zr, moved 0.72 Å)", "another pair of endings ties with the first, in this ranking or in the potential's alone, so its values could have come first"], "bonding": "shortest distance across 2.09 Å (Zr–O, the film's atom first); contacts within 1.17 times their covalent radii and 0.7 Å of both atoms' shortest: Zr–O 3.2 per nm² at 2.09–2.31 Å, S–Dy 7.6 per nm² at 2.77–3.39 Å, Zr–Dy 2.5 per nm² at 3.51–3.64 Å", "structure": {"cell_A": [[6.102, 8.63, 0.0], [-12.205, 8.63, 0.0], [0.0, 0.0, 48.0]], "symbols": "Dy O O O Dy Dy O O O Dy O Dy O O Dy Dy O O Dy O Dy O O O Dy Dy O O O Dy O Dy O O Dy Dy O O Dy O Dy O O O Dy Dy O O O Dy O Dy O O Dy Dy O O Dy O Dy O O O Dy Dy O O O Dy O Dy O O Dy Dy O O Dy O Dy O O O Dy Dy O O O Dy O Dy O O Dy Dy O O Dy O Dy O O O Dy Dy O O O Dy O Dy O O Dy Dy O O Dy O Dy O O O Dy Dy O O O Dy O Dy O O Dy Dy O O Dy O Dy O O O Dy Dy O O O Dy O Dy O O Dy Dy O O Dy O Dy O O O Dy Dy O O O Dy O Dy O O Dy Dy O O Dy O Dy O O O Dy Dy O O O Dy O Dy O O Dy Dy O O Dy O S Zr Zr S S Zr Zr S S Zr Zr S S Zr Zr S S Zr Zr S S Zr Zr S S Zr Zr S S Zr Zr S S Zr Zr S S Zr Zr S S Zr Zr S S Zr Zr S S Zr Zr S S Zr Zr S S Zr Zr S S Zr Zr S S Zr Zr S S Zr Zr S S Zr Zr S S Zr Zr S S Zr Zr S S Zr Zr S S Zr Zr S S Zr Zr S S Zr Zr S S Zr Zr S S Zr Zr S S Zr Zr S S Zr Zr S S Zr Zr S S Zr Zr S S Zr Zr S S Zr Zr S S Zr Zr S S Zr Zr S S Zr Zr S", "substrate_atoms": 200, "positions_from_the_learned_potential_A": [[1.73, 5.12, 7.04], [5.41, 7.99, 7.01], [-7.06, 9.45, 7.0], [-8.28, 13.76, 7.08], [-7.83, 11.55, 7.24], [-1.75, 7.25, 7.26], [-5.72, 11.9, 7.39], [2.04, 3.06, 7.33], [-0.43, 5.51, 7.21], [-4.91, 9.81, 7.42], [-0.76, 8.54, 8.63], [4.39, 6.59, 8.62], [2.03, 6.39, 8.75], [-0.49, 2.27, 8.91], [-1.5, 4.28, 8.88], [-7.66, 8.61, 8.94], [-5.61, 14.95, 9.03], [-8.19, 10.8, 9.27], [-10.52, 10.64, 9.23], [-5.42, 8.72, 9.28], [-1.33, 7.39, 10.64], [-5.62, 11.87, 10.69], [-8.14, 14.23, 10.67], [-0.47, 5.25, 10.78], [1.72, 5.67, 10.87], [-4.4, 9.99, 10.86], [2.05, 3.47, 10.94], [0.83, 7.83, 11.01], [-11.36, 9.42, 11.03], [-7.81, 12.02, 11.09], [3.9, 8.62, 12.41], [-4.77, 13.08, 12.48], [-2.32, 6.71, 12.49], [-8.43, 10.47, 12.64], [4.58, 6.47, 12.73], [1.53, 2.16, 12.73], [-0.73, 2.48, 12.81], [2.32, 6.24, 12.96], [1.72, 8.49, 12.97], [-6.95, 12.95, 13.05], [-4.38, 9.57, 14.35], [2.2, 3.51, 14.43], [-0.85, 5.11, 14.44], [-11.21, 9.49, 14.52], [-1.72, 7.27, 14.59], [-7.82, 11.59, 14.59], [0.47, 7.7, 14.67], [5.11, 7.37, 14.75], [-6.58, 9.72, 14.76], [1.33, 5.53, 14.84], [-6.83, 12.86, 16.14], [1.33, 2.3, 16.22], [-4.05, 10.74, 16.23], [2.58, 6.61, 16.37], [-7.63, 8.63, 16.46], [-1.53, 4.32, 16.46], [-8.68, 10.65, 16.55], [-2.05, 6.52, 16.69], [-7.43, 14.96, 16.7], [0.73, 4.4, 16.78], [-7.43, 11.73, 18.09], [0.47, 7.54, 18.17], [-11.21, 9.89, 18.18], [-6.58, 9.56, 18.25], [-4.38, 9.99, 18.33], [1.72, 5.67, 18.33], [5.11, 7.77, 18.41], [-5.25, 12.15, 18.49], [-8.3, 13.75, 18.5], [-1.72, 7.69, 18.57], [0.79, 4.34, 19.89], [-7.85, 8.76, 19.92], [-8.48, 11.0, 19.91], [-5.38, 14.78, 20.15], [1.51, 2.15, 20.19], [4.58, 6.48, 20.17], [2.33, 6.83, 20.27], [-3.73, 10.54, 20.45], [-1.36, 4.18, 20.42], [-10.05, 8.62, 20.57], [1.71, 5.31, 21.82], [5.18, 7.81, 21.99], [-6.96, 9.43, 21.8], [-8.22, 13.79, 21.9], [-7.8, 11.6, 21.99], [-1.69, 7.34, 22.09], [-5.57, 11.98, 22.14], [2.04, 3.1, 22.17], [-0.53, 5.44, 22.28], [-4.79, 9.83, 22.37], [-0.55, 8.65, 23.39], [4.35, 6.51, 23.61], [2.09, 6.63, 23.53], [-0.39, 2.51, 23.74], [-1.47, 4.37, 23.84], [-7.71, 8.61, 23.72], [-5.81, 14.54, 23.77], [-8.22, 10.79, 23.92], [-10.41, 10.67, 24.03], [-5.59, 8.76, 24.13], [-1.32, 13.75, 7.04], [-3.74, 7.99, 7.01], [2.09, 9.45, 7.0], [-5.23, 5.13, 7.08], [1.32, 11.55, 7.24], [-4.8, 15.88, 7.26], [-2.67, 3.27, 7.39], [-1.01, 11.7, 7.33], [-3.49, 14.14, 7.21], [4.25, 9.81, 7.42], [-9.91, 8.54, 8.63], [-4.77, 6.59, 8.62], [-7.12, 6.39, 8.75], [-3.54, 10.9, 8.91], [-4.55, 12.91, 8.88], [1.5, 8.61, 8.94], [-2.56, 6.32, 9.03], [0.96, 10.8, 9.27], [-1.37, 10.64, 9.23], [3.73, 8.72, 9.28], [-4.38, 16.02, 10.64], [-2.57, 3.24, 10.69], [-5.09, 5.6, 10.67], [-3.53, 13.88, 10.78], [-7.43, 5.67, 10.87], [-1.35, 1.36, 10.86], [-1.0, 12.1, 10.94], [-8.32, 7.83, 11.01], [-2.2, 9.42, 11.03], [-4.76, 3.39, 11.09], [-5.25, 8.62, 12.41], [-1.72, 4.45, 12.48], [-5.38, 15.34, 12.49], [0.73, 10.47, 12.64], [-4.58, 6.47, 12.73], [-1.53, 10.79, 12.73], [-3.78, 11.11, 12.81], [-6.83, 6.24, 12.96], [-7.43, 8.49, 12.97], [-3.9, 4.32, 13.05], [-1.33, 0.94, 14.35], [-0.85, 12.14, 14.43], [-3.9, 13.74, 14.44], [-2.05, 9.49, 14.52], [-4.77, 15.9, 14.59], [1.33, 11.59, 14.59], [-8.68, 7.7, 14.67], [-4.05, 7.37, 14.75], [2.58, 9.72, 14.76], [-1.72, 14.16, 14.84], [-3.78, 4.23, 16.14], [-1.72, 10.93, 16.22], [-1.0, 2.11, 16.23], [-6.58, 6.61, 16.37], [1.53, 8.63, 16.46], [-4.58, 12.95, 16.46], [0.47, 10.65, 16.55], [-5.11, 15.15, 16.69], [-4.38, 6.33, 16.7], [-2.32, 13.03, 16.78], [-4.38, 3.1, 18.09], [-8.68, 7.54, 18.17], [-2.05, 9.89, 18.18], [2.58, 9.56, 18.25], [-1.33, 1.36, 18.33], [-7.43, 5.67, 18.33], [-4.05, 7.77, 18.41], [-2.2, 3.52, 18.49], [-5.25, 5.12, 18.5], [-10.88, 7.69, 18.57], [-2.18, 12.93, 19.88], [1.36, 8.78, 20.0], [0.81, 11.03, 20.07], [-2.32, 6.17, 20.15], [-1.51, 10.8, 20.17], [-4.57, 6.47, 20.2], [-6.81, 6.79, 20.29], [-0.78, 1.91, 20.49], [-4.35, 12.81, 20.4], [-0.85, 8.64, 20.5], [-7.39, 5.28, 21.86], [-3.87, 7.79, 22.02], [2.26, 9.5, 22.15], [-5.05, 5.18, 22.04], [1.33, 11.63, 22.18], [-4.82, 15.87, 22.19], [-2.59, 3.43, 22.26], [-0.95, 11.69, 22.23], [-3.49, 14.0, 22.27], [-1.61, 1.25, 22.44], [-10.04, 8.61, 23.68], [-4.86, 6.75, 23.73], [-7.03, 6.48, 23.62], [-3.48, 10.87, 23.86], [-4.51, 12.87, 23.8], [1.54, 8.64, 24.0], [-2.58, 6.4, 24.37], [0.78, 10.91, 24.56], [-1.37, 10.53, 23.98], [4.09, 8.52, 24.61], [-2.08, 3.1, 41.0], [-0.55, 5.26, 40.29], [-2.07, 3.11, 38.34], [-0.55, 5.26, 37.66], [-2.07, 3.12, 35.35], [-0.54, 5.27, 34.76], [-2.07, 3.12, 32.68], [-0.54, 5.27, 32.09], [-2.05, 3.18, 29.83], [-0.58, 5.3, 29.08], [-2.1, 3.04, 27.23], [-0.43, 5.09, 26.4], [-2.58, 6.7, 41.0], [-1.06, 8.86, 40.29], [-2.58, 6.7, 38.34], [-1.05, 8.86, 37.66], [-2.58, 6.71, 35.35], [-1.05, 8.87, 34.76], [-2.58, 6.71, 32.68], [-1.05, 8.87, 32.09], [-2.6, 6.69, 29.83], [-1.12, 8.82, 29.05], [-2.46, 6.66, 26.41], [-1.04, 8.88, 26.44], [0.98, 7.42, 41.0], [2.5, 9.58, 40.29], [0.98, 7.42, 38.34], [2.51, 9.58, 37.66], [0.98, 7.43, 35.35], [2.51, 9.59, 34.76], [0.98, 7.43, 32.68], [2.51, 9.59, 32.09], [0.97, 7.46, 29.79], [2.56, 9.71, 29.37], [0.85, 7.24, 27.23], [2.38, 9.5, 26.85], [0.47, 11.02, 41.0], [-4.11, 4.54, 40.29], [0.47, 11.02, 38.34], [-4.11, 4.55, 37.66], [0.47, 11.03, 35.35], [-4.1, 4.56, 34.76], [0.47, 11.03, 32.68], [-4.1, 4.56, 32.09], [0.42, 11.02, 29.62], [-4.1, 4.54, 29.02], [0.51, 11.14, 26.69], [-4.06, 4.54, 26.33], [-6.14, 5.98, 41.0], [-4.62, 8.14, 40.29], [-6.14, 5.98, 38.34], [-4.61, 8.14, 37.66], [-6.14, 5.99, 35.35], [-4.61, 8.15, 34.76], [-6.14, 5.99, 32.68], [-4.61, 8.15, 32.09], [-6.13, 5.96, 29.74], [-4.6, 8.15, 29.2], [-6.19, 5.9, 27.12], [-4.6, 8.04, 26.64], [-6.65, 9.58, 41.0], [-5.13, 11.73, 40.29], [-6.65, 9.58, 38.34], [-5.12, 11.74, 37.66], [-6.65, 9.59, 35.35], [-5.12, 11.75, 34.76], [-6.65, 9.59, 32.68], [-5.12, 11.75, 32.09], [-6.64, 9.58, 29.8], [-5.12, 11.73, 29.14], [-6.59, 9.56, 27.16], [-5.18, 11.78, 26.47], [-3.09, 10.3, 41.0], [-1.57, 12.45, 40.29], [-3.09, 10.3, 38.34], [-1.56, 12.46, 37.66], [-3.09, 10.31, 35.35], [-1.56, 12.47, 34.76], [-3.09, 10.31, 32.68], [-1.56, 12.47, 32.09], [-3.07, 10.31, 29.74], [-1.57, 12.44, 28.96], [-3.15, 10.29, 27.08], [-1.7, 12.51, 26.24], [-3.6, 13.89, 41.0], [-8.18, 7.42, 40.29], [-3.6, 13.89, 38.34], [-8.17, 7.42, 37.66], [-3.6, 13.9, 35.35], [-8.17, 7.43, 34.76], [-3.59, 13.9, 32.68], [-8.17, 7.43, 32.09], [-3.55, 13.87, 29.82], [-8.15, 7.43, 29.16], [-3.62, 13.93, 27.22], [-8.17, 7.43, 26.51], [-10.21, 8.86, 41.0], [-8.69, 11.02, 40.29], [-10.21, 8.86, 38.34], [-8.68, 11.02, 37.66], [-10.21, 8.87, 35.35], [-8.68, 11.03, 34.76], [-10.21, 8.87, 32.68], [-8.68, 11.03, 32.09], [-10.19, 8.87, 29.85], [-8.67, 11.04, 29.27], [-10.24, 8.77, 27.24], [-8.69, 10.97, 26.66], [1.48, 3.82, 41.0], [3.01, 5.98, 40.29], [1.49, 3.82, 38.34], [3.01, 5.98, 37.66], [1.49, 3.84, 35.35], [3.02, 5.99, 34.76], [1.49, 3.84, 32.68], [3.02, 5.99, 32.09], [1.44, 3.84, 29.88], [2.98, 5.91, 29.19], [1.56, 3.81, 27.3], [3.02, 5.96, 26.54], [-7.16, 13.17, 41.0], [-5.64, 15.33, 40.29], [-7.16, 13.17, 38.34], [-5.63, 15.33, 37.66], [-7.16, 13.19, 35.35], [-5.63, 15.34, 34.76], [-7.15, 13.18, 32.68], [-5.63, 15.34, 32.09], [-7.13, 13.18, 29.85], [-5.58, 15.33, 29.21], [-7.19, 13.15, 27.26], [-5.66, 15.32, 26.59], [4.54, 8.14, 41.0], [-0.04, 1.67, 40.29], [4.54, 8.14, 38.34], [-0.04, 1.67, 37.66], [4.54, 8.15, 35.35], [-0.03, 1.68, 34.76], [4.54, 8.15, 32.68], [-0.04, 1.68, 32.09], [4.53, 8.12, 29.55], [-0.04, 1.67, 29.21], [4.57, 8.34, 26.57], [0.06, 1.74, 26.58]], "relaxed_positions_A": [[1.73, 5.12, 7.04], [5.41, 7.99, 7.01], [-7.06, 9.45, 7.0], [-8.28, 13.76, 7.08], [-7.83, 11.55, 7.24], [-1.75, 7.25, 7.26], [-5.72, 11.9, 7.39], [2.04, 3.06, 7.33], [-0.43, 5.51, 7.21], [-4.91, 9.81, 7.42], [-0.76, 8.54, 8.63], [4.39, 6.59, 8.62], [2.03, 6.39, 8.75], [-0.49, 2.27, 8.91], [-1.5, 4.28, 8.88], [-7.66, 8.61, 8.94], [-5.61, 14.95, 9.03], [-8.19, 10.8, 9.27], [-10.52, 10.64, 9.23], [-5.42, 8.72, 9.28], [-1.33, 7.39, 10.64], [-5.62, 11.87, 10.69], [-8.14, 14.23, 10.67], [-0.47, 5.25, 10.78], [1.72, 5.67, 10.87], [-4.4, 9.99, 10.86], [2.05, 3.47, 10.94], [0.83, 7.83, 11.01], [-11.36, 9.42, 11.03], [-7.81, 12.02, 11.09], [3.9, 8.62, 12.41], [-4.77, 13.08, 12.48], [-2.32, 6.71, 12.49], [-8.43, 10.47, 12.64], [4.58, 6.47, 12.73], [1.53, 2.16, 12.73], [-0.73, 2.48, 12.81], [2.32, 6.24, 12.96], [1.72, 8.49, 12.97], [-6.95, 12.95, 13.05], [-4.38, 9.57, 14.35], [2.2, 3.51, 14.43], [-0.85, 5.11, 14.44], [-11.21, 9.49, 14.52], [-1.72, 7.27, 14.59], [-7.82, 11.59, 14.59], [0.47, 7.7, 14.67], [5.11, 7.37, 14.75], [-6.58, 9.72, 14.76], [1.33, 5.53, 14.84], [-6.83, 12.86, 16.14], [1.33, 2.3, 16.22], [-4.05, 10.74, 16.23], [2.58, 6.61, 16.37], [-7.63, 8.63, 16.46], [-1.53, 4.32, 16.46], [-8.68, 10.65, 16.55], [-2.05, 6.52, 16.69], [-7.43, 14.96, 16.7], [0.73, 4.4, 16.78], [-7.43, 11.73, 18.09], [0.47, 7.54, 18.17], [-11.21, 9.89, 18.18], [-6.58, 9.56, 18.25], [-4.38, 9.99, 18.33], [1.72, 5.67, 18.33], [5.11, 7.77, 18.41], [-5.25, 12.15, 18.49], [-8.3, 13.75, 18.5], [-1.72, 7.69, 18.57], [0.82, 4.3, 19.9], [-7.86, 8.78, 19.87], [-8.46, 11.03, 19.93], [-5.38, 14.78, 20.11], [1.51, 2.14, 20.23], [4.55, 6.48, 20.19], [2.32, 6.8, 20.26], [-3.75, 10.54, 20.42], [-1.35, 4.17, 20.45], [-10.02, 8.61, 20.54], [1.74, 5.28, 21.82], [5.15, 7.82, 21.93], [-6.95, 9.42, 21.72], [-8.19, 13.77, 21.91], [-7.76, 11.59, 22.02], [-1.71, 7.33, 22.13], [-5.54, 11.98, 22.1], [2.19, 3.06, 22.23], [-0.51, 5.45, 22.24], [-4.81, 9.84, 22.3], [-0.53, 8.7, 23.3], [4.34, 6.58, 23.65], [2.09, 6.69, 23.42], [-0.27, 2.58, 23.56], [-1.45, 4.42, 23.85], [-7.91, 8.35, 23.39], [-5.82, 14.5, 23.61], [-7.93, 10.55, 24.02], [-10.42, 10.69, 24.1], [-5.84, 8.88, 24.11], [-1.32, 13.75, 7.04], [-3.74, 7.99, 7.01], [2.09, 9.45, 7.0], [-5.23, 5.13, 7.08], [1.32, 11.55, 7.24], [-4.8, 15.88, 7.26], [-2.67, 3.27, 7.39], [-1.01, 11.7, 7.33], [-3.49, 14.14, 7.21], [4.25, 9.81, 7.42], [-9.91, 8.54, 8.63], [-4.77, 6.59, 8.62], [-7.12, 6.39, 8.75], [-3.54, 10.9, 8.91], [-4.55, 12.91, 8.88], [1.5, 8.61, 8.94], [-2.56, 6.32, 9.03], [0.96, 10.8, 9.27], [-1.37, 10.64, 9.23], [3.73, 8.72, 9.28], [-4.38, 16.02, 10.64], [-2.57, 3.24, 10.69], [-5.09, 5.6, 10.67], [-3.53, 13.88, 10.78], [-7.43, 5.67, 10.87], [-1.35, 1.36, 10.86], [-1.0, 12.1, 10.94], [-8.32, 7.83, 11.01], [-2.2, 9.42, 11.03], [-4.76, 3.39, 11.09], [-5.25, 8.62, 12.41], [-1.72, 4.45, 12.48], [-5.38, 15.34, 12.49], [0.73, 10.47, 12.64], [-4.58, 6.47, 12.73], [-1.53, 10.79, 12.73], [-3.78, 11.11, 12.81], [-6.83, 6.24, 12.96], [-7.43, 8.49, 12.97], [-3.9, 4.32, 13.05], [-1.33, 0.94, 14.35], [-0.85, 12.14, 14.43], [-3.9, 13.74, 14.44], [-2.05, 9.49, 14.52], [-4.77, 15.9, 14.59], [1.33, 11.59, 14.59], [-8.68, 7.7, 14.67], [-4.05, 7.37, 14.75], [2.58, 9.72, 14.76], [-1.72, 14.16, 14.84], [-3.78, 4.23, 16.14], [-1.72, 10.93, 16.22], [-1.0, 2.11, 16.23], [-6.58, 6.61, 16.37], [1.53, 8.63, 16.46], [-4.58, 12.95, 16.46], [0.47, 10.65, 16.55], [-5.11, 15.15, 16.69], [-4.38, 6.33, 16.7], [-2.32, 13.03, 16.78], [-4.38, 3.1, 18.09], [-8.68, 7.54, 18.17], [-2.05, 9.89, 18.18], [2.58, 9.56, 18.25], [-1.33, 1.36, 18.33], [-7.43, 5.67, 18.33], [-4.05, 7.77, 18.41], [-2.2, 3.52, 18.49], [-5.25, 5.12, 18.5], [-10.88, 7.69, 18.57], [-2.18, 12.93, 19.86], [1.35, 8.79, 20.01], [0.78, 11.04, 20.03], [-2.33, 6.17, 20.14], [-1.49, 10.78, 20.16], [-4.57, 6.47, 20.21], [-6.83, 6.79, 20.29], [-0.76, 1.91, 20.46], [-4.34, 12.82, 20.39], [-0.86, 8.63, 20.48], [-7.35, 5.23, 21.82], [-3.94, 7.82, 22.0], [2.26, 9.53, 22.05], [-5.04, 5.21, 22.03], [1.33, 11.63, 22.2], [-4.9, 15.85, 22.12], [-2.58, 3.45, 22.26], [-0.99, 11.69, 22.18], [-3.44, 14.07, 22.22], [-1.62, 1.26, 22.45], [-10.13, 8.66, 23.57], [-4.81, 6.73, 23.73], [-6.99, 6.39, 23.65], [-3.55, 10.78, 23.85], [-4.45, 12.9, 23.76], [1.57, 8.7, 23.94], [-2.6, 6.47, 24.23], [0.78, 11.01, 24.36], [-1.38, 10.54, 23.96], [4.06, 8.65, 24.45], [-2.25, 3.2, 40.73], [-0.72, 5.36, 40.01], [-2.24, 3.21, 38.07], [-0.72, 5.36, 37.38], [-2.24, 3.22, 35.07], [-0.71, 5.37, 34.49], [-2.24, 3.22, 32.4], [-0.71, 5.37, 31.81], [-2.19, 3.32, 29.56], [-0.66, 5.45, 29.01], [-2.41, 2.95, 27.02], [-0.71, 5.13, 26.42], [-2.75, 6.8, 40.73], [-1.23, 8.96, 40.01], [-2.75, 6.8, 38.07], [-1.22, 8.96, 37.38], [-2.75, 6.81, 35.07], [-1.22, 8.97, 34.49], [-2.75, 6.81, 32.4], [-1.22, 8.97, 31.81], [-2.8, 6.76, 29.34], [-1.32, 8.91, 28.95], [-2.57, 6.83, 26.51], [-1.16, 9.04, 26.37], [0.81, 7.52, 40.73], [2.33, 9.68, 40.01], [0.81, 7.52, 38.07], [2.34, 9.68, 37.38], [0.81, 7.53, 35.07], [2.34, 9.69, 34.49], [0.81, 7.53, 32.4], [2.34, 9.69, 31.81], [0.82, 7.61, 29.57], [2.44, 9.84, 29.11], [0.63, 7.27, 27.04], [2.17, 9.49, 26.61], [0.3, 11.12, 40.73], [-4.28, 4.64, 40.01], [0.3, 11.12, 38.07], [-4.28, 4.65, 37.38], [0.3, 11.13, 35.07], [-4.27, 4.66, 34.49], [0.3, 11.13, 32.4], [-4.27, 4.66, 31.81], [0.25, 11.1, 29.4], [-4.33, 4.58, 28.88], [0.44, 11.31, 26.62], [-4.2, 4.73, 26.2], [-6.31, 6.08, 40.73], [-4.79, 8.24, 40.01], [-6.31, 6.08, 38.07], [-4.78, 8.24, 37.38], [-6.31, 6.09, 35.07], [-4.78, 8.25, 34.49], [-6.31, 6.09, 32.4], [-4.78, 8.25, 31.81], [-6.24, 6.15, 29.46], [-4.65, 8.44, 29.03], [-6.46, 5.93, 26.87], [-4.88, 8.13, 26.54], [-6.82, 9.68, 40.73], [-5.3, 11.83, 40.01], [-6.82, 9.68, 38.07], [-5.29, 11.84, 37.38], [-6.82, 9.69, 35.07], [-5.29, 11.85, 34.49], [-6.82, 9.69, 32.4], [-5.29, 11.85, 31.81], [-6.82, 9.63, 29.6], [-5.37, 11.74, 28.95], [-6.63, 9.97, 25.7], [-5.26, 12.03, 26.32], [-3.26, 10.4, 40.73], [-1.74, 12.55, 40.01], [-3.26, 10.4, 38.07], [-1.73, 12.56, 37.38], [-3.26, 10.41, 35.07], [-1.73, 12.57, 34.49], [-3.26, 10.41, 32.4], [-1.73, 12.57, 31.81], [-3.19, 10.53, 29.48], [-1.67, 12.66, 28.86], [-3.44, 10.28, 26.86], [-1.86, 12.5, 26.16], [-3.77, 13.99, 40.73], [-8.35, 7.52, 40.01], [-3.77, 13.99, 38.07], [-8.34, 7.52, 37.38], [-3.77, 14.0, 35.07], [-8.34, 7.53, 34.49], [-3.76, 14.0, 32.4], [-8.34, 7.53, 31.81], [-3.79, 13.95, 29.52], [-8.36, 7.49, 29.01], [-3.69, 14.15, 26.99], [-8.29, 7.66, 26.35], [-10.38, 8.96, 40.73], [-8.86, 11.12, 40.01], [-10.38, 8.96, 38.07], [-8.85, 11.12, 37.38], [-10.38, 8.97, 35.07], [-8.85, 11.13, 34.49], [-10.38, 8.97, 32.4], [-8.85, 11.13, 31.81], [-10.31, 9.05, 29.57], [-8.73, 11.25, 29.12], [-10.53, 8.74, 27.02], [-8.89, 10.93, 26.61], [1.31, 3.92, 40.73], [2.84, 6.08, 40.01], [1.32, 3.92, 38.07], [2.84, 6.08, 37.38], [1.32, 3.94, 35.07], [2.85, 6.09, 34.49], [1.32, 3.94, 32.4], [2.85, 6.09, 31.81], [1.3, 3.9, 29.59], [2.81, 6.06, 29.05], [1.47, 4.06, 27.07], [2.88, 6.16, 26.39], [-7.33, 13.27, 40.73], [-5.8, 15.43, 40.01], [-7.33, 13.27, 38.07], [-5.8, 15.43, 37.38], [-7.32, 13.29, 35.07], [-5.8, 15.44, 34.49], [-7.32, 13.28, 32.4], [-5.8, 15.44, 31.81], [-7.24, 13.38, 29.57], [-5.72, 15.58, 29.03], [-7.47, 13.11, 27.04], [-5.92, 15.32, 26.43], [4.37, 8.24, 40.73], [-0.21, 1.77, 40.01], [4.37, 8.24, 38.07], [-0.21, 1.77, 37.38], [4.37, 8.25, 35.07], [-0.2, 1.78, 34.49], [4.37, 8.25, 32.4], [-0.21, 1.78, 31.81], [4.34, 8.21, 29.44], [-0.26, 1.7, 29.06], [4.48, 8.5, 26.54], [-0.07, 1.93, 26.45]], "largest_force_eV_per_A": 0.054}, "notes_on_the_results": {"warnings": ["The joined cell has rearranged, moving an atom of Zr in ZrS by 1.3 Å, and another search could end elsewhere."]}, "run_times": ["structure search with the learned potential PET-MAD and D3 (344 atoms): 648 s on 16 vCPUs (AMD EPYC).", "r²SCAN+rVV10 potentials and edges of a bulk crystal in our DFT code (40 atoms): 9 s on 16 vCPUs (AMD EPYC).", "HSE06 band edges of a bulk crystal in our DFT code (40 atoms): 116 s on 60 vCPUs (AMD EPYC).", "r²SCAN+rVV10 relaxation of a slab in our DFT code, 4 runs (144 to 344 atoms): 245 to 3,949 s each on 16 vCPUs (AMD EPYC).", "r²SCAN+rVV10 single point of a slab in our DFT code, 2 runs (344 atoms): 496 to 779 s each on 60 vCPUs (AMD EPYC).", "r²SCAN+rVV10 single point of a slab in our DFT code, 3 runs (144 to 200 atoms): 209 to 263 s each on 16 vCPUs (AMD EPYC, Intel Xeon).", "r²SCAN+rVV10 relaxation of a slab in our DFT code (344 atoms): 3,160 s on 60 vCPUs (AMD EPYC).", "r²SCAN+rVV10 relaxation of a slab in our DFT code, with no result as it stopped with an error, 2 runs: 2,809 to 4,141 s each on 16 vCPUs (AMD EPYC, Intel Xeon)."]}